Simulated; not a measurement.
{"property": "local vibrational modes of a defect", "host": "monoclinic HfO₂", "formula": "HfO2", "defect": "Ca on a site of Hf paired with an interstitial H", "symbol": "Ca_Hf–H_i", "charge": "-1", "space_group_of_the_host": "P2_1/c", "series": ["Local modes of an interstitial H paired with another defect, in monoclinic HfO₂", "Local modes of Ca_Hf–H_i in monoclinic HfO₂, by charge", "Local modes of Ca_Hf–H_i(-1) across hosts"], "method": "Every value is calculated by DFT, and not measured, in the plane-wave PAW program VASP 6.6.1, and is in the meta-GGA r²SCAN unless it's under another method's name. The cell has 96 sites, on the lattice of r²SCAN in our DFT code, with one mean-value k-point, a cutoff of 500 eV and the PAW files Ca_sv_GW, H_GW, Hf_sv_GW and O_GW_new. Its charge has a uniform background, and its forces no correction for that. Each run began with a rough one in PBEsol, from neutral atoms, whose mismatch in charge can set off a BRMIX warning there. The form and spin that it starts from were the lowest at this charge in HSE06, in a search of many sites, shapes and spins in our DFT code, on an earlier build, in which this charge is stable for some Fermi levels. That leaves out states whose carrier spreads into the host's bands. Such a search misses a lower form in about 4% of cases. r²SCAN relaxed that start, and moved the light atom (H#1) by ±0.02 Å along three axes. The other force constants began as the perfect supercell's in r²SCAN, with guessed springs for new bonds. Those that a local mode needs were then calculated, by further moves along it, until at least 95% of it lay along calculated moves. That analysis is by our own code. To compare methods, the screened hybrid HSE06 and the GGAs PBEsol and RPBE were each set to relax the defect in that cell, and to move it there along the highest of those modes, up to three (only the highest of a degenerate set), allowing for a small change in their shape. All keep that one lattice. Each method's own would change its values. A stretch's anharmonic levels solve Schrödinger's equation on r²SCAN's curve along that mode alone. That leaves out its coupling to bends, rotation and the neighbours' own motion, which matters most for H between two atoms or in a strong hydrogen bond. There is no dispersion term, spin–orbit coupling, temperature or zero-point expansion of the lattice.", "lab_check": "For modes of H, r²SCAN passed a check against 43 measured lines, mostly stretches, in Si, Ge, III–V and II–VI compounds and oxides. Taking the anharmonic fundamental where one is given, it was 3.3% off on average and 12% at worst, and its changes between defects in one host were 15% off, with the right sign in all 61 that were over 3%. Ten of those stretches have only a harmonic value, which was 5% too high on average. With the same anharmonic shifts, HSE06 was about 4% off (mostly too high), PBEsol 6% (mostly too low) and RPBE 3%. Over both H and heavier atoms, 45 isotope shifts were 4.6% off. Most of the measured lines were read in abstracts, reviews and tables, and no mode in a gap of the host's bands was among them.", "known_error": "In 95 defects in oxides, nitrides and other crystals with wide gaps, a cell of about twice this size changed local modes by 0.5% on average and 2.6% at most, but for one that relaxed otherwise. A 2×2×2 k-mesh changed those of about 120 defects by 0.2% on average and 3% at most. Harder PAW files at 950 eV changed 115 defects' modes by 0.5% on average and 7% at most. Moving every atom changed three defects' by at most 0.2%. A mode near a band's edge can count as local in one cell and not in another, and one can be missed if it's weakly localised, above all in a gap, or if it lies mostly on a displaced neighbour. Under 1,000 cm⁻¹ HSE06's values, which come from its forces, are now and then rough. ", "definitions": "A local mode here lies outside the perfect crystal's phonon bands (over 1% above their top, or in a gap and 2.5% clear of them), and has at least 30% of its kinetic energy on the light atoms and their neighbours. The defect's other atoms may have modes of their own, which are given apart, and only where they were calculated and lie over 2% above the bands. The point group is that of the atoms within about 3 Å of the defect, to 0.05 Å. Modes that it makes degenerate are given as one, at their mean, since the cell's shape and its k-points can split them, and can lower the point group too. Wavenumbers are harmonic unless they're called anharmonic, and are for each element's commonest isotope. Whether a mode shows in infrared absorption or Raman scattering isn't calculated. A light atom's force constants and own wavenumbers are with every other atom held, along its three principal axes, and aren't lines of a spectrum. Its quartiles are those of the wavenumbers among which its kinetic energy along that axis is shared once all atoms move. Inside the host's bands these are rough, since they rest mostly on the perfect crystal's force constants, and are no sharp lines. A small v is a vacancy.", "structure_in_r²SCAN": {"shape": "One Ca lies on a 7-fold site of Hf, with 1 H at 2.17 Å and 7 O at 2.24 to 2.36 Å. One H lies between the sites, with 1 O at 0.99 Å. Those two atoms are 2.17 Å apart.", "point_group": "C1", "atoms_Å": {"H#1": "0.000 0.000 0.000", "O#2": "-0.445 -0.883 -0.084", "Ca#3": "-1.937 0.671 0.713", "Hf#4": "1.221 -2.106 0.214", "O#5": "0.132 1.518 0.841", "O#6": "-1.036 -0.091 2.692"}, "largest_force_left_eV/Å": 0.01}, "electrons_in_r²SCAN": {"net_spin_μB": 0, "least_gap_within_one_spin_at_the_k_point_eV": 4.8, "energies_of_other_net_spins_above_it_unrelaxed_eV": {"2 μB": 4.82}}, "top_of_the_host's_phonon_bands_in_r²SCAN": "820 cm⁻¹, from the force constants of a perfect cell of 144 sites. Those lack the long-range field of the longest longitudinal optical waves, which may lie higher, or in a gap. Without that field a gap among the optical bands can also close, and a mode in it then isn't listed.", "local_modes": [{"r²SCAN_wavenumber_cm⁻¹": 3169, "degeneracy": 1, "lies": "286% above the host's phonon bands", "motion": "It mainly stretches O#2–H#1.", "shares_of_its_kinetic_energy": {"H#1": 0.94, "O#2": 0.06}, "moves_for_a_longest_of_1": {"H#1": "0.47 0.88 0.03", "O#2": "-0.03 -0.06 0.00"}, "changes_of_bonds_with_those_moves": {"H#1–O#2": 1.06, "H#1–Ca#3": 0.14, "H#1–Hf#4": 0.52}, "isotopes_in_r²SCAN": [{"change": "D in place of H at H#1", "wavenumber_cm⁻¹": 2312, "shift_cm⁻¹": -857.7, "ratio_of_H's_to_D's": 1.371}, {"change": "¹⁸O in place of ¹⁶O at O#2", "wavenumber_cm⁻¹": 3158, "shift_cm⁻¹": -10.9}], "anharmonic_in_r²SCAN": {"fundamental_cm⁻¹": "not given, as the stretch pulls on the neighbours too hard for one coordinate to describe it, which makes its harmonic value rough too", "change_in_O#2–H#1_in_Å_and_energy_in_eV": ["-0.269 2.888", "-0.135 0.468", "0.000 0.000", "0.135 0.219", "0.269 0.610", "0.404 0.952", "0.538 1.178", "0.673 1.291"]}, "by_method_cm⁻¹": {"r²SCAN": 3169, "HSE06": 3296, "PBEsol": 2748, "RPBE": 2950}, "methods'_range_as_%_of_their_mean": 18.0}, {"r²SCAN_wavenumber_cm⁻¹": 1255, "degeneracy": 1, "lies": "53% above the host's phonon bands", "motion": "H#1 moves across its bond to O#2: a bend, or wag.", "shares_of_its_kinetic_energy": {"H#1": 0.97}, "moves_for_a_longest_of_1": {"H#1": "0.88 -0.47 0.00"}, "changes_of_bonds_with_those_moves": {"H#1–Ca#3": 0.95, "H#1–Hf#4": -0.85}, "isotopes_in_r²SCAN": [{"change": "D in place of H at H#1", "wavenumber_cm⁻¹": 903, "shift_cm⁻¹": -351.9, "ratio_of_H's_to_D's": 1.39}], "by_method_cm⁻¹": {"r²SCAN": 1255, "HSE06": 1252, "PBEsol": 1285, "RPBE": 1284}, "methods'_range_as_%_of_their_mean": 2.6}, {"r²SCAN_wavenumber_cm⁻¹": 835, "degeneracy": 1, "lies": "2% above the host's phonon bands, but so near them that the longest longitudinal optical waves, which the cell lacks, may reach it", "motion": "H#1 moves across its bond to O#2: a bend, or wag.", "shares_of_its_kinetic_energy": {"H#1": 0.57, "O#6": 0.13, "O#5": 0.1, "O#2": 0.07}, "moves_for_a_longest_of_1": {"H#1": "0.03 0.07 -1.00", "O#2": "0.04 0.01 0.08", "O#5": "-0.04 -0.09 0.05", "O#6": "0.09 0.08 -0.03"}, "changes_of_bonds_with_those_moves": {"H#1–Ca#3": 0.34, "H#1–Hf#4": 0.13}, "isotopes_in_r²SCAN": [{"change": "D in place of H at H#1", "no_value": "It then mixes with other modes, or no longer counts as local."}], "by_method_cm⁻¹": {"r²SCAN": 835, "HSE06": 839, "PBEsol": 883, "RPBE": 863}, "methods'_range_as_%_of_their_mean": 5.6}], "light_atoms_in_r²SCAN": [{"atom": "H#1", "neighbours_Å": {"O#2": 0.992, "Ca#3": 2.17, "Hf#4": 2.444}, "nearest_N_O_or_F_that_it_faces": "O#5, at 1.74 Å from it and 2.64 Å from O#2, with an angle of 148° at the H", "principal_axes": [{"axis": "-0.47 -0.88 -0.03", "force_constant_eV/Å²": 34.9, "own_wavenumber_cm⁻¹": 3070, "quartiles_cm⁻¹": [3170, 3170, 3170]}, {"axis": "-0.88 0.47 0.00", "force_constant_eV/Å²": 5.71, "own_wavenumber_cm⁻¹": 1241, "quartiles_cm⁻¹": [1260, 1260, 1260]}, {"axis": "-0.01 -0.03 1.00", "force_constant_eV/Å²": 2.14, "own_wavenumber_cm⁻¹": 759, "quartiles_cm⁻¹": [750, 830, 830]}], "harmonic_zero_point_energy_saved_by_D_meV": 90}], "bonds_by_method_Å": {"H#1–O#2": {"r²SCAN": 0.992, "HSE06": 0.986, "PBEsol": 1.024, "RPBE": 1.007}, "H#1···O#5": {"r²SCAN": 1.74, "HSE06": 1.758, "PBEsol": 1.626, "RPBE": 1.67}}, "host_crystal": {"primitive_cell_Å": ["5.1136 0.0000 -0.0068", "0.0000 5.1816 0.0000", "-0.8647 0.0000 5.2237"], "supercell_matrices": {"96 sites": [[0, 0, -2], [2, 0, 1], [-1, -2, 0]]}}, "run_times": ["r²SCAN relaxation, force constants and local modes, in VASP, in the small cell (97 atoms): 4,128 s on 16 vCPUs (AMD EPYC).", "HSE06 relaxation and displacements, in VASP, in the small cell (97 atoms): 2,999 s on 32 vCPUs (Intel Xeon).", "PBEsol relaxation and displacements, in VASP, in the small cell (97 atoms): 2,337 s on 16 vCPUs (AMD EPYC).", "RPBE relaxation and displacements, in VASP, in the small cell (97 atoms): 1,639 s on 16 vCPUs (AMD EPYC).", "r²SCAN single point at another spin, in VASP, in the small cell (97 atoms): 219 s on 32 vCPUs (Intel Xeon)."]}